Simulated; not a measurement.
{"formula": "LiAc(CN2)2", "space_group": "P2_1/m", "property": "effective masses", "method": {"name": "r²SCAN without spin–orbit coupling or phonons, as the bare bands' conductivity masses, averaged over each edge's carriers at 300 K", "program": "The DFT code and BoltzTraP2 26.3.1", "known_error": "In our tests against HSE06 with spin–orbit coupling, r²SCAN's mean masses were 8% off for the electrons of 12 semiconductors and 13% off for the holes of nine, which were mostly too light."}, "notes": ["A carrier's mass is the harmonic mean over directions.", "The distance to the next band is the least at one k-point, among the states within 0.1 eV of the edge.", "Coordinates of k are in the reciprocal axes of the conventional cell.", "The remaining notes are on the crystal's structure and ground state.", "The gap in r²SCAN is typically 20 to 30% too narrow, by our tests."], "values": {"electron_mass_mₑ": 1.3, "electron_masses_by_direction_mₑ": {"along b": 0.77, "at 5° from the normal to the bc plane": 1.6, "at 5° from c": 3.0}, "electron_density_of_states_mass_mₑ": 1.3, "effective_density_of_conduction_states_at_300_K_per_cm3": 3.9e+19, "conduction_bottom_at": "Γ", "distance_to_the_next_conduction_band_eV": 0.26, "hole_mass_mₑ": 2.2, "hole_masses_by_direction_mₑ": {"at 6° from the normal to the bc plane": 1.3, "along b": 3.3, "at 6° from c": 3.8}, "hole_density_of_states_mass_mₑ": 2.1, "effective_density_of_valence_states_at_300_K_per_cm3": 7.8e+19, "valence_top_at": "zone-boundary point k = (0.5, 0, −0.5)", "distance_to_the_next_valence_band_eV": 0.13}, "structure": {"cell": {"a": 5.47, "b": 3.947, "c": 10.33, "beta": 101.76}, "sites": [["Li", "2e", 0.104, 0.25, 0.3569], ["Ac", "2e", 0.5095, 0.25, 0.8032], ["C", "2e", 0.7288, 0.25, 0.4766], ["C", "2e", 0.9307, 0.25, 0.1119], ["N", "2e", 0.1533, 0.25, 0.1631], ["N", "2e", 0.705, 0.25, 0.0664], ["N", "2e", 0.7207, 0.25, 0.3559], ["N", "2e", 0.7467, 0.25, 0.5963]], "relaxed_in": "r²SCAN", "starting_structure": "a guess, made by putting other elements into another crystal's structure, and relaxing or resizing it with learned potentials"}, "ground_state": {"method": "r²SCAN", "program": "dft", "energy_above_hull_meV_per_atom": 0, "magnetic_order": "none"}, "run_times": {"this_property": ["r²SCAN single point with band energies, 5 runs (16 atoms, 48 k-points): from 21 s (bands at 76 k-points) to 34 s (bands at 320 k-points) on 16 vCPUs (Intel Xeon), summing to 2.3 min.", "BoltzTraP2, band interpolation and Boltzmann transport (16 atoms, 6 bands, 584 irreducible k-points): 6 s on 4 vCPUs (AMD EPYC).", "Together these used 37 vCPU-minutes."]}}